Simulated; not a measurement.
{"material": "Pnnm NiSb₂(110) on C2/c Bi₂Se₃O₁₀(100)", "family": "metals on semiconductors and insulators", "design": {"substrate": "Bi2Se3O10", "film": "NiSb2", "fit": 1}, "method": "One abrupt interface between two stoichiometric slabs in vacuum, at 0 K, with the film strained to the substrate. Indices are on the axes of each space group's standard setting. Each crystal was relaxed beforehand in r²SCAN+rVV10 in VASP. The learned potential PET-MAD ranked its faces and endings, and with D3 chose the arrangement, and but for magnetic metals and some other magnets set the film's thinning and inner displacements and each slab's far face, which DFT holds as they are. r²SCAN+rVV10 in our DFT code (PAW, 480 eV, dipole correction) relaxed up to 6 Å on each side of the interface, and the same atoms of each slab alone, for up to three pairs of endings. The values are those of the pair with the highest work of separation less the cost of its two cuts, which is the potential's less what the bare slabs gain in DFT. Band edges are those of the unstrained bulk crystals in HSE06, plus any spin–orbit shift, lined up by the atoms' potentials in each slab's middle, and followed to the interface along any field there. The spin–orbit shifts of Bi₂Se₃O₁₀ are HSE06's own, on that build. They're how far the whole zone's edges move, against the mean potential, when the coupling is turned on.", "check_against_measurements": {"summary": "The barriers were compared with published measurements on 249 pairs, whatever face was measured and with a pair's two barriers related by its measured gap, and were 0.45 eV off for electrons and 0.53 for holes (root mean square), with the largest misses on wide gaps. Their differences between two substrates under one metal beat predicting none, though for electrons only narrowly without the gaps of over 5 eV, but those between two metals on one substrate didn't: they were 0.44 eV off against 0.38, though 70% of those measured at 0.2 eV or more had the right sign. The works were compared with those of 62 pairs, mostly from liquid drops on ceramics or glass and then raised by 28% (the median by which the solid metals' calculated surface energies exceed their liquids' measured surface tensions), and were 0.76 J/m² too high on average, most of all on nitrides, SiC and diamond, and their differences were worse than predicting none (1.04 against 0.54 J/m²). The dipole is unchecked. Where two metals' barriers were calculated to differ by 0.65 eV or more, the measured difference was typically a third of that, so a ranking of metals is the calculation's, and may not hold in real contacts. The 25 electron barriers that were calculated at 0.6 eV or less, with 1.5 eV or more for holes, were 0.5 eV too low on average. About a fifth of the library was added after this comparison: most of its magnets, ordered alloys and semimetals, every crystal of over 24 atoms, and those with Pr, Nd or a noble gas. Eleven electron barriers with those metals, seven of them Cr's, were then 0.77 eV off, or 0.43 without Cr on BN, which was 2.2 eV too low. Three more were stopped unfinished.", "properties": {"electron barrier": {"bar": "missed, with an error in a change of substrate of 0.63 eV, against a bar of 0.40 and 1.31 for predicting no change", "least_change_taken_as_resolved": "0.65 eV"}, "hole barrier": {"bar": "missed, with an error in a change of substrate of 0.80 eV, against a bar of 0.40 and 1.71 for predicting no change", "least_change_taken_as_resolved": "0.8 eV"}}, "failed": {"a barrier's change between two metals on one substrate": "an error of 0.44 eV, against a bar of 0.40 and 0.38 for predicting no change", "work of separation": "an error in a change of 1.04 J/m², against a bar of 0.45 and 0.54 for predicting no change"}}, "known_limit": "Against measurements of liquid metals on crystals with a gap, this method's works of separation did worse than predicting no change. They are those of ideal, clean faces, and can be many times the measured ones, above all on diamond, SiC and nitrides. Our DFT code often warns that a k-mesh, which is shifted off Γ, lacks the crystal's symmetry. For 107 bulk crystals with that warning, the HSE06 gaps were within 0.1 eV of VASP's. Its effect on the slabs is untested.", "warnings": ["Only those faces of Bi₂Se₃O₁₀ that have small cells were tried, so it may have one of lower energy.", "Nothing tests how far the two crystals would react in time, or whether this interface could be grown. Other faces, endings or oxygen contents can give very different values."], "caution": "Some of these results are doubtful; see the notes after them.", "substrate": {"formula": "Bi2Se3O10", "space_group": "C2/c", "lattice_lengths_A": [15.754, 7.417, 8.029], "face": "(100)", "cells_in_the_ending": 1, "outer_planes_before_relaxing": "O, SeO at 1.2 Å, O at 1.6 Å, O at 2.7 Å (the cut goes through a plane of Se₂O₄, and leaves it partly filled, with SeO₂)", "on_the_relaxed_bare_face": "each element's outermost atom lies at a depth of 0.0 Å for O, 0.7 Å for Se and 3.1 Å for Bi", "hse06_gap_eV": 4.45, "r2scan_rvv10_gap_without_spin_orbit_coupling_eV": 3.95, "spin_orbit_coupling_included": true, "bare_ionisation_energy_eV": 9.11, "bare_electron_affinity_eV": 4.66}, "film": {"formula": "NiSb2", "space_group": "Pnnm", "lattice_lengths_A": [5.172, 6.294, 3.848], "face": "(110)", "cells_in_the_ending": 1, "outer_planes_before_relaxing": "Sb, Ni₂ at 0.6 Å, Sb at 1.1 Å, Sb at 2.2 Å", "on_the_relaxed_bare_face": "each element's outermost atom lies at a depth of 0.0 Å for Sb and 0.7 Å for Ni", "note": "The lattice lengths are the unstrained crystal's, and the bare levels the strained film's.", "bare_work_function_eV": 4.71}, "fit": "2 cells of NiSb₂(110) on 1 of Bi₂Se₃O₁₀(100), with [001] along [010], in 59.5 Å² and 126 atoms; the film is strained by −1.5% and −3.6% in the plane and +2.0% along its normal", "values": {"electron_barrier_eV": 1.64, "hole_barrier_eV": 2.8, "work_of_separation_J_per_m2": 1.07, "shortest_distance_across_A": 1.93, "interface_dipole_eV": -1.59}, "standard_errors": {}, "definitions": {"electron_barrier_eV": "The substrate's conduction edge less the Fermi level.", "hole_barrier_eV": "The Fermi level less the substrate's valence edge.", "work_of_separation_J_per_m2": "The energy to part the interface into two relaxed slabs, with the film still strained.", "shortest_distance_across_A": "The shortest distance between an atom of the substrate and one of the film.", "interface_dipole_eV": "How far joining raises the film's levels against the substrate's, from where a common vacuum level puts them."}, "search": ["the learned potential PET-MAD, with D3's dispersion, relaxed 48 placings of 3 pairs of endings, and has a work of separation of 0.76 J/m² for this one", "Bi₂Se₃O₁₀ ends, before relaxing and in one cell of its face, in O, SeO at 1.2 Å, O at 1.6 Å, O at 2.7 Å (the cut goes through a plane of Se₂O₄, and leaves it partly filled, with SeO₂)", "NiSb₂ ends, before relaxing and in one cell of its face, in Sb, Ni₂ at 0.6 Å, Sb at 1.1 Å, Sb at 2.2 Å"], "other_endings": ["in the same DFT with NiSb₂ ending in Sb, Sb at 1.1 Å, Ni₂ at 1.7 Å, Sb at 2.2 Å, which ranks 0.66 J/m² behind: electron barrier 0.34 eV, hole barrier 4.11 eV, dipole −0.26 eV and work of separation 0.37 J/m², with a bare work function of 4.74 eV for NiSb₂ and Ni–O nearest across (its joined cell's furthest atom, of Sb, moved 0.64 Å; less sure, for a rearranged bare slab)", "in the same DFT with NiSb₂ ending in Sb, Sb at 0.6 Å, Sb at 1.8 Å, Ni₂ at 2.3 Å, which ranks 0.74 J/m² behind: electron barrier 0.39 eV, hole barrier 4.05 eV, dipole −0.25 eV and work of separation 0.30 J/m², with a bare work function of 4.80 eV for NiSb₂ and Sb–O nearest across (its joined cell's furthest atom, of Sb, moved 1.07 Å; less sure, for a rearranged bare slab)"], "bonding": "shortest distance across 1.93 Å (Ni–O, the film's atom first); contacts within 1.17 times their covalent radii and 0.7 Å of both atoms' shortest: Ni–O 3.4 per nm² at 1.93–1.99 Å, Sb–O 1.7 per nm² at 1.96 Å", "structure": {"cell_A": [[7.417, 0.0, 0.0], [0.0, 8.029, 0.0], [0.0, 0.0, 50.4]], "symbols": "O O Se O O Se Se O O Bi Bi O O O O O O O O Bi Bi O O Se Se O O O O Se Se O O O O Se Se O O Bi Bi O O O O O O O O Bi Bi O O Se Se O O O O Se Se O O O O Se Se O O Bi Bi O O O O O O O O Bi Bi O O Se Se O O Se O O Sb Sb Sb Ni Ni Sb Sb Sb Sb Ni Ni Sb Sb Sb Sb Ni Ni Sb Sb Sb Sb Ni Ni Sb Sb Sb Sb Ni Ni Sb Sb Sb Sb Ni Ni Sb", "substrate_atoms": 90, "positions_from_the_learned_potential_A": [[2.73, 4.58, 7.65], [4.83, 6.29, 8.18], [4.05, 4.92, 8.51], [5.05, 3.59, 8.72], [3.58, 4.99, 10.19], [0.42, 3.93, 10.06], [6.62, 7.86, 10.11], [0.79, 5.57, 10.32], [6.05, 1.4, 9.94], [2.53, 6.81, 11.01], [4.64, 2.9, 10.91], [1.56, 3.02, 10.95], [5.45, 7.11, 11.12], [0.48, 0.03, 11.31], [6.56, 3.88, 11.28], [2.88, 0.78, 12.57], [4.52, 4.75, 12.75], [2.05, 5.73, 12.8], [5.4, 1.63, 12.82], [0.95, 1.98, 12.89], [6.29, 6.1, 12.96], [2.7, 3.25, 13.57], [4.59, 7.27, 13.76], [3.15, 4.85, 13.81], [4.2, 0.91, 13.76], [0.09, 3.87, 14.23], [7.33, 7.89, 14.23], [1.73, 1.31, 15.34], [5.69, 5.33, 15.34], [0.84, 7.97, 15.6], [6.58, 3.96, 15.6], [5.69, 2.59, 15.86], [1.73, 6.6, 15.86], [7.33, 0.03, 16.98], [0.09, 4.04, 16.98], [4.26, 6.97, 17.39], [3.15, 2.96, 17.39], [4.65, 0.6, 17.45], [2.77, 4.62, 17.45], [6.34, 1.84, 18.26], [1.08, 5.86, 18.26], [5.46, 6.21, 18.35], [1.96, 2.2, 18.35], [4.43, 3.03, 18.61], [2.98, 7.05, 18.61], [6.69, 3.91, 19.87], [0.73, 7.92, 19.87], [5.66, 0.73, 20.12], [1.75, 4.74, 20.12], [4.79, 5.1, 20.22], [2.63, 1.08, 20.22], [6.48, 6.34, 21.03], [0.94, 2.32, 21.03], [6.86, 8.0, 21.08], [0.55, 3.98, 21.08], [3.8, 6.91, 21.5], [3.62, 2.9, 21.5], [5.43, 4.35, 22.61], [1.98, 0.34, 22.61], [4.54, 2.98, 22.87], [2.87, 7.0, 22.87], [1.98, 5.63, 23.13], [5.43, 1.61, 23.13], [3.62, 3.07, 24.24], [3.8, 7.08, 24.24], [0.57, 2.08, 24.6], [6.94, 6.07, 24.59], [0.95, 3.7, 24.87], [6.54, 7.7, 24.69], [2.73, 4.94, 25.46], [4.81, 0.86, 25.43], [1.71, 1.23, 25.61], [5.72, 5.26, 25.5], [0.78, 6.13, 25.86], [6.64, 2.15, 25.72], [3.12, 6.91, 27.16], [4.58, 2.97, 27.12], [2.15, 3.88, 27.45], [5.61, 7.79, 27.33], [1.18, 0.13, 27.38], [6.46, 4.08, 27.21], [2.84, 1.39, 28.22], [5.0, 5.43, 28.38], [3.29, 3.03, 28.36], [4.45, 7.04, 28.33], [7.36, 2.0, 28.31], [5.94, 2.72, 30.39], [7.36, 1.96, 29.98], [0.06, 0.34, 30.35], [1.26, 2.87, 30.45], [3.74, 5.13, 42.75], [3.74, 2.19, 42.15], [5.58, 7.43, 41.25], [3.73, 5.89, 40.35], [5.59, 1.87, 40.39], [5.59, 4.29, 39.85], [3.73, 1.57, 38.71], [3.74, 6.85, 38.08], [5.59, 4.17, 36.94], [3.73, 2.57, 36.33], [5.6, 6.59, 36.36], [5.59, 0.97, 35.75], [3.74, 6.24, 34.67], [3.72, 3.51, 33.9], [5.53, 0.86, 32.93], [3.75, 7.24, 32.46], [5.6, 3.29, 32.32], [5.57, 5.73, 31.75], [0.03, 5.13, 42.75], [0.03, 2.19, 42.15], [1.88, 7.43, 41.25], [0.02, 5.89, 40.35], [1.88, 1.87, 40.39], [1.88, 4.29, 39.85], [0.03, 1.57, 38.71], [0.03, 6.85, 38.08], [1.88, 4.17, 36.94], [0.03, 2.58, 36.32], [1.87, 6.59, 36.35], [1.88, 0.97, 35.72], [0.03, 6.33, 34.57], [0.01, 3.57, 33.96], [1.97, 0.86, 32.9], [0.04, 7.35, 32.31], [1.84, 3.31, 32.33], [1.94, 5.76, 31.67]], "relaxed_positions_A": [[2.73, 4.58, 7.65], [4.83, 6.29, 8.18], [4.05, 4.92, 8.51], [5.05, 3.59, 8.72], [3.58, 4.99, 10.19], [0.42, 3.93, 10.06], [6.62, 7.86, 10.11], [0.79, 5.57, 10.32], [6.05, 1.4, 9.94], [2.53, 6.81, 11.01], [4.64, 2.9, 10.91], [1.56, 3.02, 10.95], [5.45, 7.11, 11.12], [0.48, 0.03, 11.31], [6.56, 3.88, 11.28], [2.88, 0.78, 12.57], [4.52, 4.75, 12.75], [2.05, 5.73, 12.8], [5.4, 1.63, 12.82], [0.95, 1.98, 12.89], [6.29, 6.1, 12.96], [2.7, 3.25, 13.57], [4.59, 7.27, 13.76], [3.15, 4.85, 13.81], [4.2, 0.91, 13.76], [0.09, 3.87, 14.23], [7.33, 7.89, 14.23], [1.73, 1.31, 15.34], [5.69, 5.33, 15.34], [0.84, 7.97, 15.6], [6.58, 3.96, 15.6], [5.69, 2.59, 15.86], [1.73, 6.6, 15.86], [7.33, 0.03, 16.98], [0.09, 4.04, 16.98], [4.26, 6.97, 17.39], [3.15, 2.96, 17.39], [4.65, 0.6, 17.45], [2.77, 4.62, 17.45], [6.34, 1.84, 18.26], [1.08, 5.86, 18.26], [5.46, 6.21, 18.35], [1.96, 2.2, 18.35], [4.43, 3.03, 18.61], [2.98, 7.05, 18.61], [6.69, 3.91, 19.87], [0.73, 7.92, 19.87], [5.66, 0.73, 20.12], [1.75, 4.74, 20.12], [4.79, 5.1, 20.22], [2.63, 1.08, 20.22], [6.48, 6.34, 21.03], [0.94, 2.32, 21.03], [6.86, 8.0, 21.08], [0.55, 3.98, 21.08], [3.8, 6.91, 21.5], [3.62, 2.9, 21.5], [5.43, 4.35, 22.61], [1.98, 0.34, 22.61], [4.54, 2.98, 22.87], [2.87, 7.0, 22.87], [1.98, 5.63, 23.13], [5.43, 1.61, 23.13], [3.62, 3.07, 24.24], [3.8, 7.08, 24.24], [0.6, 2.01, 24.7], [6.91, 6.0, 24.7], [0.95, 3.68, 24.81], [6.49, 7.64, 24.75], [2.68, 4.88, 25.52], [4.81, 0.8, 25.57], [1.73, 1.25, 25.68], [5.69, 5.2, 25.6], [0.75, 6.06, 25.94], [6.62, 2.16, 25.8], [3.18, 7.0, 27.03], [4.52, 2.87, 27.21], [2.09, 3.79, 27.42], [5.61, 7.74, 27.43], [1.16, -0.04, 27.65], [6.42, 3.95, 27.36], [2.77, 1.37, 28.44], [4.83, 5.37, 28.36], [3.22, 3.01, 28.43], [4.36, 6.99, 28.33], [7.27, 1.91, 28.45], [5.91, 3.27, 30.17], [7.28, 2.23, 30.11], [1.53, -1.28, 29.42], [1.15, 3.36, 30.2], [3.62, 5.45, 42.57], [3.62, 2.51, 41.97], [5.47, 7.75, 41.08], [3.62, 6.21, 40.18], [5.48, 2.19, 40.21], [5.47, 4.61, 39.68], [3.62, 1.89, 38.54], [3.62, 7.18, 37.91], [5.48, 4.49, 36.77], [3.61, 2.9, 36.13], [5.47, 6.89, 36.21], [5.47, 1.29, 35.64], [3.65, 6.6, 34.49], [3.58, 3.85, 33.69], [5.43, 1.26, 32.82], [3.67, 7.66, 32.27], [5.47, 3.65, 32.07], [5.51, 6.12, 31.67], [-0.09, 5.45, 42.57], [-0.09, 2.51, 41.97], [1.76, 7.75, 41.08], [-0.09, 6.21, 40.18], [1.77, 2.19, 40.21], [1.77, 4.61, 39.68], [-0.09, 1.89, 38.54], [-0.09, 7.18, 37.91], [1.77, 4.49, 36.77], [-0.07, 2.89, 36.14], [1.77, 6.9, 36.18], [1.77, 1.28, 35.5], [-0.12, 6.6, 34.51], [-0.07, 3.85, 33.74], [1.82, 1.23, 32.62], [-0.11, 7.69, 32.32], [1.74, 3.7, 32.01], [1.75, 6.26, 31.31]], "largest_force_eV_per_A": 0.067}, "notes_on_the_results": {"warnings": ["Bi₂Se₃O₁₀'s bare levels, and so the dipole, are those of its partly filled plane, and may be far from a real surface's. So may the line-up, where the crystals hardly bond.", "The joined cell has rearranged, moving an atom of O in Bi₂Se₃O₁₀ by 3.9 Å, and another search could end elsewhere.", "The crystals have begun to react or mix, and the values include that. These atoms have lost at least half of their shortest bonds to their own crystal, and are bonded to the other: 1 O of Bi₂Se₃O₁₀ (from Se to Sb).", "Alone, the slab of Bi₂Se₃O₁₀ has rearranged, moving an atom of O by 1.4 Å. Its bare levels are that slab's, and the work is measured against it.", "The comparison with measurements had no search of the whole zone, and took every spin–orbit shift from r²SCAN, so it doesn't test how the edges of Bi₂Se₃O₁₀ are found here."]}, "run_times": ["structure search with the learned potential PET-MAD and D3 (126 atoms): 689 s on 16 vCPUs (AMD EPYC).", "r²SCAN+rVV10 potentials and edges of a bulk crystal in our DFT code (30 atoms): 12 s on 16 vCPUs (AMD EPYC).", "HSE06 band edges of a bulk crystal in our DFT code (30 atoms): 10 s on 60 vCPUs (AMD EPYC).", "r²SCAN+rVV10 relaxation of a slab in our DFT code, 7 runs (36 to 126 atoms): 61 to 918 s each on 16 vCPUs (Intel Xeon).", "r²SCAN+rVV10 single point of a slab in our DFT code, 7 runs (36 to 126 atoms): 33 to 416 s each on 16 vCPUs (AMD EPYC, Intel Xeon).", "HSE06 band edges of Bi₂Se₃O₁₀, at listed points and over the zone, in our DFT code (30 atoms): 31 s on 16 vCPUs (Intel Xeon).", "HSE06 band edges of Bi₂Se₃O₁₀ over the zone, without and with spin–orbit coupling, each started from r²SCAN, in our DFT code (30 atoms): 659 s on 16 vCPUs (Intel Xeon)."]}